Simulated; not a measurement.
{"formula": "Pd7AlGe2", "space_group": "I4/mmm", "property": "orbital make-up of the electronic states", "method": {"name": "r²SCAN, with Löwdin's projections of the states", "program": "our DFT code", "known_error": "In our tests on 61 crystals, our DFT code and VASP agreed within 0.05 eV on a centre and 1 point on a share nine times in ten, but another choice of orbitals often changes a share by 10 to 60% of itself, and typically moves a centre by 0.1 eV, or by 0.3 for an early metal's d and 0.7 for a metal's p."}, "notes": ["Our DFT code projects the states on free atoms' orbitals, made orthogonal by Löwdin's method, and our own script averages over energy, so counts and shares are approximate.", "A shell's centre is the mean energy of the middle 80% of its filled states, over all its element's atoms, and its marks are the means around their 10% and 90% points. Its count includes its share of the bonds, so a formally empty shell has one too.", "Energies are from the Fermi level, and states are counted down to −12 eV, or −17 for Al 3p, Ge 4s and Ge 4p. A shell may have gaps between its marks, so its centre is a mean and needn't be a level. Weight in a distant band can pull a mark far out, and the centre too.", "Densities of states are of both spins, and are converged to about 5%, except beside narrow peaks and in dips. Those at the Fermi level are averaged over about 0.1 eV, so beside a steep edge they take in its tail.", "The rest of the states lies in shells that aren't named, such as most elements' outer s, or in no orbital, as between the atoms. Most metals' empty p shells aren't projected on, so their neighbours' counts and shares take in part of that weight."], "values": {"filled_shells": {"Pd 4d": {"electrons_per_atom": 9.3, "centre_eV": -3.33, "lower_mark_eV": -5.3, "upper_mark_eV": -1.5}, "Al 3p": {"electrons_per_atom": 2.0, "centre_eV": -3.89, "lower_mark_eV": -5.9, "upper_mark_eV": -0.9}, "Ge 4s": {"electrons_per_atom": 1.4, "centre_eV": -9.62, "lower_mark_eV": -10.8, "upper_mark_eV": -2.7}, "Ge 4p": {"electrons_per_atom": 2.7, "centre_eV": -4.32, "lower_mark_eV": -6.1, "upper_mark_eV": -1.0}}, "states_at_the_fermi_level_per_eV_per_atom": 0.29, "mean_states_per_eV_per_atom_in_ranges_from_the_fermi_level": {"−1.5 to 0 eV": 0.53, "−0.3 to 0 eV": 0.25, "0 to 0.3 eV": 0.31, "0 to 1.5 eV": 0.35}, "shares_at_the_fermi_level_percent": {"Pd 4d": 43, "Ge 4p": 25, "Al 3p": 11, "Ge 4s": 4, "the rest": 16}, "states_at_the_fermi_level_per_eV_per_atom_of_its_element": {"Pd 4d": 0.18, "Al 3p": 0.32, "Ge 4s": 0.061, "Ge 4p": 0.37}}, "structure": {"cell": {"a": 4.002, "c": 19.489}, "sites": [["Pd", "2a", 0, 0, 0], ["Pd", "4d", 0, 0.5, 0.25], ["Pd", "8g", 0, 0.5, 0.096], ["Al", "2b", 0, 0, 0.5], ["Ge", "4e", 0, 0, 0.1713]], "relaxed_in": "r²SCAN", "starting_structure": "a guess, made by putting other elements into a known structure and scaling its cell"}, "ground_state": {"method": "r²SCAN", "program": "our DFT code", "energy_above_hull_meV_per_atom": 33, "magnetic_order": "none"}, "notes_on_the_results": {"notes": ["Within 1.5 eV of the Fermi level the density of states, per eV and atom and averaged over about 0.1 eV, is highest (0.98) at −1.05 eV. Within 1.5 eV of the Fermi level it is lowest (0.24) at −0.55 eV."]}, "run_times": {"this_property": ["Our DFT code, r²SCAN single point with density of states (10 atoms, 9×9×9 k-mesh, 17×17×17 k-mesh for the density of states): 40 s on 16 vCPUs (AMD EPYC)."]}}